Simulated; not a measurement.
{"property": "cleavage with guests", "host": "Co", "host_structure": "hcp", "plane": "(0 0 0 1)", "guest": "Cr on Co sites", "coverage": "4.78 per nm², which is 1 in 4 of the plane's own cells", "series": ["The cleavage of hcp Co on (0 0 0 1), with guests on Co sites, 1 in 4 cells", "The cleavage of hcp Co on (0 0 0 1), with Cr on Co sites"], "definition": "The guests lie in an ordered sheet at the cut. The work of separation is the energy to part the crystal at a cut, per unit area, and so is the sum of the two new faces' energies. The rigid one moves the two sides apart with no atom relaxed, and the traction is its slope with the opening. The relaxed work's change for each guest is the guest's energy on the new face less that in the crystal, which is the segregation energy in Rice and Wang's theory of embrittlement. A negative one weakens the crystal. The number of guests is fixed, as in a fast fracture, and every cell is neutral. The relaxed work takes them from their lowest form in the crystal to their lowest on a face, and the rigid one parts the crystal as it has relaxed around them. The rigid values are those of one cut. The cut one layer further along, or one that leaves the guests on the other half, can be weaker. Other defects of the same atoms in the crystal, such as an interstitial guest beside a vacancy, weren't searched, and may be lower. The z axis is the plane's normal, so a slab's upper face is (0 0 0 1).", "method": "PBEsol in VASP 6.6.1 (a patched build), on 32 sites that are 15.9 Å thick, in a cell of 4.91 × 4.91 Å at 60°, with about 12.5 Å of vacuum once they're apart. The learned potential PET-OMat ranked the plane's cuts, of which PBEsol's lowest was taken, and searched the clean faces for a reconstruction in this cell. It then relaxed the guest from the faces' outermost Co sites, and from each sort of Co site in the crystal, in 22 relaxations. PBEsol relaxed the lowest forms, and every value and structure here is DFT's. In the crystal the plane's lattice and the cell's lean were held, and its height relaxed on the coarser mesh, so the traction at no opening isn't quite zero. The guest started from 10.5 and -10.5 μB, which VASP spreads over all its valence electrons, so that its d shell gets under half. Proposed forms in which a layer peels off, or a whole dense plane of a clean face slides onto other sites, were left out, since in a metastable crystal they begin another phase. The slab's middle, with 8 of its atoms, was held as in the crystal. The rest was relaxed on 36 k-points, and the energy is on 81 k-points, with Methfessel–Paxton smearing of 0.16 eV and, where its faces differ, a dipole correction. A relaxation had that only if the slab has a gap and its two vacuum levels differ by over 1 eV. The closed cell has the same points in the plane, and its cut was opened by lengthening its third vector, with fewer points along that as it opens, which can move the curve's tail by up to 3% of the work. All values are from plane waves to 600 eV and the PAW datasets Co_sv_GW and Cr_sv_GW. Stresses were corrected for the basis's Pulay stress. The runs had collinear spin, from a ferromagnetic start. r²SCAN, RPBE and r²SCAN+rVV10 repeated the key energies, and the traction at PBEsol's peak, as single points on its structures, strained to their own lattices, but for r²SCAN+rVV10, which is on r²SCAN's. The other functionals had the starting moments of PBEsol's magnetic states, and tried no others. Bader's charges are from critic2. Neighbours are listed out to 2.98 Å, or to 1.22 times the nearest one's distance if that is more, and gaps are those on the k-mesh. There is no spin–orbit coupling, zero-point motion or temperature.", "known_errors": "On the cases calculated so far, the main method missed its check against published measurements, most of them taken from abstracts or at second hand: against solutes' measured enthalpies of segregation to elements' surfaces, the sign was right in 63 of 69. The size was off by 85% (0.33 eV) at the median of 30, and typically 1.7 times the measured one, and the order was right in 87% of the pairs whose measurements differ by over 30%. In a few tests, a finer k-mesh, a thicker slab or single points in a second code, our DFT code, moved a guest's change in the relaxed work by about 0.01 eV, or under 1% of its cell's work. A harder search of 9 random cases moved none by over 0.01 eV. Those forms are included, but a face, or a guest on a site, may have a lower one too. The changes in the rigid work and the traction depend far more on the guest's form, and on how it lies to the cut: with N in AlN, two equally low forms give the first as 0.0 and −1.0 eV. r²SCAN overstates ferromagnetic metals' moments, so PBEsol is the main method here.", "change_in_the_relaxed_work_eV_per_guest": {"PBEsol": 0.24, "r2SCAN": -0.12, "RPBE": 0.07, "r2SCAN+rVV10": -0.11}, "agreement_on_that_change": "The methods disagree on the sign. They span 0.36 eV, or 267% of their mean size.", "change_in_the_relaxed_work_percent": {"PBEsol": 3.6, "r2SCAN": -2.0, "RPBE": 1.4, "r2SCAN+rVV10": -1.7}, "change_in_the_rigid_work_eV_per_guest": {"PBEsol": 0.22, "r2SCAN": -0.17, "RPBE": 0.05, "r2SCAN+rVV10": -0.16}, "change_in_the_peak_traction_percent": {"PBEsol": 0.7, "r2SCAN": -6.6, "RPBE": -1.2, "r2SCAN+rVV10": -6.3}, "agreement_on_the_traction's_change": "A method is within 1.5 percentage points of zero, so the sign is unsure. The methods span 7.3 percentage points, or 197% of their mean size.", "relaxed_work_of_separation_J_per_m2": {"with_guests": {"PBEsol": 5.25, "r2SCAN": 4.29, "RPBE": 3.85, "r2SCAN+rVV10": 4.99}, "clean": {"PBEsol": 5.07, "r2SCAN": 4.38, "RPBE": 3.8, "r2SCAN+rVV10": 5.07}}, "peak_traction_GPa": {"with_guests": {"PBEsol": 36.5, "r2SCAN": 32.4, "RPBE": 28.6, "r2SCAN+rVV10": 34.5}, "clean": {"PBEsol": 36.3, "r2SCAN": 34.7, "RPBE": 28.9, "r2SCAN+rVV10": 36.9}}, "cut": {"bonds_broken_in_the_cell": "12 Co–Co of 2.44 Å", "outermost_atoms": "4 Co on both faces", "gap_between_its_atomic_planes_ang": 1.98}, "perfect_crystal_PBEsol": {"space_group": "P6_3/mmc (194)", "conventional_cell_to_which_the_indices_refer": {"a_ang": 2.457, "c_ang": 3.969, "gamma": 120.0}, "atoms": [{"element": "Co", "neighbours_ang": "6 Co at 2.439, 6 Co at 2.457", "bader_charge_e": 0.0, "moment_muB": 1.64}]}, "guest_in_the_crystal_PBEsol": {"distance_from_the_cut's_middle_ang": 0.99, "neighbours_ang": "6 Co at 2.434, 6 Co at 2.457", "bader_charge_e": 0.66, "moment_muB": -1.61, "expansion_along_the_normal_on_the_coarser_mesh_ang": -0.01, "that_on_the_finer_mesh_estimated_from_its_remaining_stress_ang": -0.03, "starts_on_the_coarser_mesh": [{"start": "one of the search's, from 10.5 μB on the guest", "ended": "as the one given"}, {"start": "one of the search's, from -10.5 μB on the guest", "energy_eV": 0.0}], "structure": {"cell_ang": [[4.915, 0.0, 0.0], [2.457, 4.256, 0.0], [0.0, 0.0, 15.865]], "atoms_ang": ["Co -1.229 -0.712 0.985", "Co -1.229 0.709 2.968", "Co -1.229 -0.710 4.955", "Co -1.229 0.709 6.941", "Co -1.229 -0.710 8.927", "Co -1.229 0.709 10.914", "Co -1.229 -0.712 12.897", "Co 0.002 1.420 0.985", "Co -0.001 2.838 2.969", "Co 0.001 1.419 4.955", "Co 0.000 2.837 6.941", "Co 0.001 1.419 8.927", "Co -0.001 2.838 10.913", "Co 0.002 1.420 12.897", "Co 0.000 2.838 14.873", "Co 1.229 -0.709 0.983", "Co 1.229 0.709 2.969", "Co 1.229 -0.709 4.955", "Co 1.229 0.709 6.941", "Co 1.229 -0.709 8.927", "Co 1.229 0.709 10.913", "Co 1.229 -0.709 12.899", "Co 1.229 0.709 14.873", "Co 2.455 1.420 0.985", "Co 2.458 2.838 2.969", "Co 2.457 1.419 4.955", "Co 2.457 2.837 6.941", "Co 2.457 1.419 8.927", "Co 2.458 2.838 10.913", "Co 2.455 1.420 12.897", "Co 2.457 2.838 14.873", "Cr -1.229 0.709 14.873"]}}, "guest_on_a_face_PBEsol": {"face": "upper", "height_over_the_host's_outermost_atom_ang": 0.06, "neighbours_ang": "3 Co at 2.437, 6 Co at 2.458", "bader_charge_e": 0.59, "moment_muB": -2.29, "work_function_eV": {"upper_face": 5.07, "lower_face": 5.13}, "moment_muB_per_cell": 45.28, "starts_on_the_coarser_mesh": [{"start": "one of the search's, from 10.5 μB on the guest", "ended": "as the one given"}, {"start": "one of the search's, from -10.5 μB on the guest", "energy_eV": 0.0}], "structure": {"cell_ang": [[4.915, 0.0, 0.0], [2.457, 4.256, 0.0], [0.0, 0.0, 26.4]], "atoms_ang": ["Co -1.229 -0.709 6.297", "Co -1.229 0.709 8.226", "Co -1.229 -0.709 10.234", "Co -1.229 0.709 12.203", "Co -1.229 -0.709 14.188", "Co -1.229 0.709 16.160", "Co -1.229 -0.709 18.156", "Co 0.000 1.419 6.297", "Co 0.000 2.838 8.224", "Co 0.000 1.419 10.234", "Co 0.000 2.837 12.203", "Co 0.000 1.419 14.188", "Co 0.001 2.837 16.164", "Co 0.000 1.419 18.156", "Co -0.004 2.839 20.076", "Co 1.228 -0.709 6.297", "Co 1.228 0.709 8.224", "Co 1.228 -0.709 10.233", "Co 1.228 0.709 12.203", "Co 1.228 -0.709 14.188", "Co 1.228 0.710 16.164", "Co 1.228 -0.709 18.162", "Co 1.228 0.706 20.076", "Co 2.457 1.419 6.297", "Co 2.457 2.838 8.224", "Co 2.457 1.419 10.234", "Co 2.457 2.837 12.203", "Co 2.457 1.419 14.188", "Co 2.456 2.837 16.164", "Co 2.457 1.419 18.156", "Co 2.460 2.839 20.076", "Cr -1.229 0.709 20.137"]}}, "clean_slab_PBEsol": {"work_function_eV": 5.13, "moment_muB_per_cell": 51.3, "largest_move_from_the_crystal's_sites_ang": 0.04}, "rigid_opening_with_guests_PBEsol": {"columns": ["opening_ang", "energy_J_per_m2", "traction_GPa", "largest_moment_muB"], "rows": ["0 | 0.0 | 0.33 | 1.64", "0.25 | 0.433 | 29.2 | 1.79", "0.45 | 1.1 | 36.0 | 1.92", "0.55 | 1.467 | 36.5 | 1.97", "0.65 | 1.833 | 36.0 | 2.02", "0.9 | 2.685 | 31.4 | 2.1", "1.4 | 3.956 | 19.6 | 2.18", "2.2 | 4.923 | 6.59 | 2.23", "apart | 5.318 | – | 2.26"]}, "rigid_opening_clean_PBEsol": {"columns": ["opening_ang", "energy_J_per_m2", "traction_GPa", "largest_moment_muB"], "rows": ["0 | 0.0 | -0.28 | 1.64", "0.25 | 0.416 | 28.7 | 1.7", "0.45 | 1.076 | 35.7 | 1.74", "0.54 | 1.403 | 36.3 | 1.75", "0.65 | 1.801 | 35.6 | 1.76", "0.9 | 2.638 | 30.7 | 1.77", "1.4 | 3.866 | 18.5 | 1.77", "2.2 | 4.782 | 6.15 | 1.76", "apart | 5.146 | – | 1.75"]}, "run_times": ["PBEsol relaxation of the crystal, in VASP (2 atoms): 621 s on 16 vCPUs (AMD EPYC).", "a search of cuts and their faces on the learned potential PET-OMat (8 atoms): 59 s on 16 vCPUs (Intel Xeon).", "PBEsol relaxation of a slab, in VASP (8 atoms): 302 s on 16 vCPUs (AMD EPYC).", "PBEsol relaxation of a slab, from a shake, in VASP (8 atoms): 1,439 s on 16 vCPUs (AMD EPYC).", "a search of faces in a wider cell on the learned potential PET-OMat (32 atoms): 174 s on 16 vCPUs (AMD EPYC).", "PBEsol relaxation of a slab, in VASP, 3 runs (32 atoms): 1,550 to 7,874 s each on 32 vCPUs (AMD EPYC).", "PBEsol relaxation of a slab, from a shake, in VASP (32 atoms): 11,668 s on 32 vCPUs (AMD EPYC).", "a search of a guest's sites on the learned potential PET-OMat (32 atoms): 61 s on 16 vCPUs (AMD EPYC).", "PBEsol single point of the closed cell, in VASP, 3 runs (32 atoms): 987 to 1,441 s each on 32 vCPUs (AMD EPYC, Intel Xeon).", "PBEsol single point of a slab, in VASP, 4 runs (32 atoms): 1,635 to 3,033 s each on 32 vCPUs (AMD EPYC).", "PBEsol single point of a partly opened cut, in VASP, 14 runs (32 atoms): 1,065 to 2,563 s each on 32 vCPUs (AMD EPYC, Intel Xeon).", "r²SCAN relaxation of the crystal, in VASP (2 atoms): 538 s on 16 vCPUs (AMD EPYC).", "r²SCAN single point of the closed cell, in VASP, 2 runs (32 atoms): 1,432 to 2,664 s each on 32 vCPUs (AMD EPYC).", "r²SCAN single point of a slab, in VASP, 4 runs (32 atoms): 1,884 to 3,875 s each on 32 vCPUs (AMD EPYC, Intel Xeon).", "r²SCAN single point of a partly opened cut, in VASP, 2 runs (32 atoms): 2,313 to 2,935 s each on 32 vCPUs (AMD EPYC).", "RPBE relaxation of the crystal, in VASP (2 atoms): 219 s on 16 vCPUs (AMD EPYC).", "RPBE single point of the closed cell, in VASP, 2 runs (32 atoms): 1,209 to 1,320 s each on 32 vCPUs (AMD EPYC).", "RPBE single point of a slab, in VASP, 4 runs (32 atoms): 1,266 to 2,671 s each on 32 vCPUs (AMD EPYC, Intel Xeon).", "RPBE single point of a partly opened cut, in VASP, 2 runs (32 atoms): 1,412 to 1,668 s each on 32 vCPUs (Intel Xeon).", "r²SCAN+rVV10 single point of the closed cell, in VASP, 2 runs (32 atoms): 2,152 to 2,246 s each on 32 vCPUs (AMD EPYC, Intel Xeon).", "r²SCAN+rVV10 single point of a slab, in VASP, 4 runs (32 atoms): 2,270 to 4,111 s each on 32 vCPUs (AMD EPYC, Intel Xeon).", "r²SCAN+rVV10 single point of a partly opened cut, in VASP, 2 runs (32 atoms): 2,541 to 3,358 s each on 32 vCPUs (AMD EPYC).", "PBEsol relaxation of the crystal with its guest, in VASP, 2 runs (32 atoms): 1,652 to 1,902 s each on 32 vCPUs (AMD EPYC)."]}